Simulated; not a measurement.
{"material": "P2₁/c MoO₂(100) on Fd-3m ZnAl₂O₄(111)", "family": "metals on semiconductors and insulators", "design": {"substrate": "ZnAl2O4", "film": "MoO2", "fit": 1}, "method": "One abrupt interface between two stoichiometric slabs in vacuum, at 0 K, with the film strained to the substrate. Indices are on the axes of each space group's standard setting. Each crystal was relaxed beforehand in r²SCAN+rVV10 in VASP. The learned potential PET-MAD ranked its faces and endings, and with D3 chose the arrangement, and but for magnetic metals and some other magnets set the film's thinning and inner displacements and each slab's far face, which DFT holds as they are. r²SCAN+rVV10 in our DFT code (PAW, 480 eV, dipole correction) relaxed up to 6 Å on each side of the interface, and the same atoms of each slab alone, for up to three pairs of endings. The values are those of the pair with the highest work of separation less the cost of its two cuts, which is the potential's less what the bare slabs gain in DFT. That pair's bare substrate is then looked up in a table, made once beforehand, of the slabs that this library's calculations relaxed for the same cut of that face. The lowest in the same cell and on the same k-mesh is taken, unless one on another mesh, or in a smaller cell that tiles this one, is clearly lower. Any with more paired anions is passed over. The table's slab is run as it stands, in this cell and on this k-mesh, and here it's 0.52 J/m² lower than the search's own. So the work of separation, the substrate's bare levels and the dipole are that slab's. The bare film is the search's own, and may not be its lowest. The field that carries the joined cell's band edges to the interface is still fitted with the search's own slab. Band edges are those of the unstrained bulk crystals in HSE06, plus any spin–orbit shift, lined up by the atoms' potentials in each slab's middle, and followed to the interface along any field there. The spin–orbit shifts of ZnAl₂O₄ are from r²SCAN in VASP.", "check_against_measurements": {"summary": "The barriers were compared with published measurements on 249 pairs, whatever face was measured and with a pair's two barriers related by its measured gap, and were 0.45 eV off for electrons and 0.53 for holes (root mean square), with the largest misses on wide gaps. Their differences between two substrates under one metal beat predicting none, though for electrons only narrowly without the gaps of over 5 eV, but those between two metals on one substrate didn't: they were 0.44 eV off against 0.38, though 70% of those measured at 0.2 eV or more had the right sign. The works were compared with those of 62 pairs, mostly from liquid drops on ceramics or glass and then raised by 28% (the median by which the solid metals' calculated surface energies exceed their liquids' measured surface tensions), and were 0.76 J/m² too high on average, most of all on nitrides, SiC and diamond, and their differences were worse than predicting none (1.04 against 0.54 J/m²). The dipole is unchecked. Where two metals' barriers were calculated to differ by 0.65 eV or more, the measured difference was typically a third of that, so a ranking of metals is the calculation's, and may not hold in real contacts. The 25 electron barriers that were calculated at 0.6 eV or less, with 1.5 eV or more for holes, were 0.5 eV too low on average. About a fifth of the library was added after this comparison: most of its magnets, ordered alloys and semimetals, every crystal of over 24 atoms, and those with Pr, Nd or a noble gas. Eleven electron barriers with those metals, seven of them Cr's, were then 0.77 eV off, or 0.43 without Cr on BN, which was 2.2 eV too low. Three more were stopped unfinished.", "properties": {"electron barrier": {"bar": "missed, with an error in a change of substrate of 0.63 eV, against a bar of 0.40 and 1.31 for predicting no change", "least_change_taken_as_resolved": "0.65 eV"}, "hole barrier": {"bar": "missed, with an error in a change of substrate of 0.80 eV, against a bar of 0.40 and 1.71 for predicting no change", "least_change_taken_as_resolved": "0.8 eV"}}, "failed": {"a barrier's change between two metals on one substrate": "an error of 0.44 eV, against a bar of 0.40 and 0.38 for predicting no change", "work of separation": "an error in a change of 1.04 J/m², against a bar of 0.45 and 0.54 for predicting no change"}}, "known_limit": "Against measurements of liquid metals on crystals with a gap, this method's works of separation did worse than predicting no change. They are those of ideal, clean faces, and can be many times the measured ones, above all on diamond, SiC and nitrides. Our DFT code often warns that a k-mesh, which is shifted off Γ, lacks the crystal's symmetry. For 107 bulk crystals with that warning, the HSE06 gaps were within 0.1 eV of VASP's. Its effect on the slabs is untested.", "warnings": ["MoO₂ is taken to have no magnetic order, and so has no spin here, whether or not r²SCAN would give it a moment.", "Nothing tests how far the two crystals would react in time, or whether this interface could be grown. Other faces, endings or oxygen contents can give very different values."], "caution": "Some of these results are doubtful; see the notes after them.", "substrate": {"formula": "ZnAl2O4", "space_group": "Fd-3m", "lattice_lengths_A": [8.061, 8.061, 8.061], "face": "(111)", "cells_in_the_ending": 2, "outer_planes_before_relaxing": "Al, Zn₂ at 0.6 Å, O₈ at 1.3 Å, Al₆ at 2.3 Å", "on_the_relaxed_bare_face": "each element's outermost atom lies at a depth of 0.0 Å for O, 1.1 Å for Zn and 1.3 Å for Al", "hse06_gap_eV": 6.04, "r2scan_rvv10_gap_without_spin_orbit_coupling_eV": 4.76, "spin_orbit_coupling_included": true, "bare_ionisation_energy_eV": 8.56, "bare_electron_affinity_eV": 2.52}, "film": {"formula": "MoO2", "space_group": "P2_1/c", "lattice_lengths_A": [5.534, 4.865, 5.636], "face": "(100)", "cells_in_the_ending": 1, "outer_planes_before_relaxing": "O₂, Mo₂ at 0.8 Å, O₂ at 1.3 Å, O₂ at 2.4 Å", "on_the_relaxed_bare_face": "each element's outermost atom lies at a depth of 0.0 Å for O and 0.7 Å for Mo", "note": "The lattice lengths are the unstrained crystal's, and the bare levels the strained film's.", "bare_work_function_eV": 4.34}, "fit": "2 cells of MoO₂(100) on 2 of ZnAl₂O₄(111), with [001] along [1-10], in 56.3 Å² and 184 atoms; the film is strained by +1.5% and +1.1% in the plane and −0.9% along its normal", "values": {"electron_barrier_eV": 4.04, "hole_barrier_eV": 2.0, "work_of_separation_J_per_m2": 1.34, "shortest_distance_across_A": 1.76, "interface_dipole_eV": -2.22}, "standard_errors": {"electron_barrier_eV": 0.06, "hole_barrier_eV": 0.06, "interface_dipole_eV": 0.06}, "definitions": {"electron_barrier_eV": "The substrate's conduction edge less the Fermi level.", "hole_barrier_eV": "The Fermi level less the substrate's valence edge.", "work_of_separation_J_per_m2": "The energy to part the interface into two relaxed slabs, with the film still strained.", "shortest_distance_across_A": "The shortest distance between an atom of the substrate and one of the film.", "interface_dipole_eV": "How far joining raises the film's levels against the substrate's, from where a common vacuum level puts them.", "standard_errors": "Rough allowances for tied endings, a field in a slab, charge in r²SCAN's bands or a semimetal's gap on the k-mesh. They aren't statistical, and leave out the method's own error."}, "search": ["the learned potential PET-MAD, with D3's dispersion, relaxed 32 placings, and has a work of separation of 1.88 J/m² for this one, against its own bare slabs", "ZnAl₂O₄(111) is made neutral by a partly filled outer plane, and ends, before relaxing and in 2 cells of its face, in Al, Zn₂ at 0.6 Å, O₈ at 1.3 Å, Al₆ at 2.3 Å", "MoO₂ ends, before relaxing and in one cell of its face, in O₂, Mo₂ at 0.8 Å, O₂ at 1.3 Å, O₂ at 2.4 Å"], "other_endings": [], "bonding": "shortest distance across 1.76 Å (O–Al, the film's atom first); contacts within 1.17 times their covalent radii and 0.7 Å of both atoms' shortest: O–Al 1.8 per nm² at 1.76 Å, O–Zn 3.6 per nm² at 2.03–2.14 Å, Mo–O 1.8 per nm² at 2.04 Å", "structure": {"cell_A": [[-2.85, 4.936, 0.0], [-8.55, -4.936, 0.0], [0.0, 0.0, 46.08]], "symbols": "Al Zn Zn O O O O O O O O Al Al Al Al Al Al O O O O O O O O Zn Zn Al Al Zn Zn O O O O O O O O Al Al Al Al Al Al O O O O O O O O Zn Zn Al Al Zn Zn O O O O O O O O Al Al Al Al Al Al O O O O O O O O Zn Zn Al Al Zn Zn O O O O O O O O Al Al Al Al Al Al O O O O O O O O Zn Zn Al O O Mo Mo O O O O Mo Mo O O O O Mo Mo O O O O Mo Mo O O O O Mo Mo O O O O Mo Mo O O O O Mo Mo O O O O Mo Mo O O O O Mo Mo O O O O Mo Mo O O O O Mo Mo O O O O Mo Mo O O", "substrate_atoms": 112, "positions_from_the_learned_potential_A": [[-5.71, 3.28, 6.68], [-5.8, -3.35, 7.27], [-2.77, 1.69, 7.33], [-7.23, -2.38, 7.72], [-7.0, 2.54, 7.55], [-8.53, -0.13, 7.73], [-4.43, 2.52, 7.54], [-9.84, -2.39, 7.75], [-2.88, -0.16, 7.53], [-2.88, 4.92, 7.81], [-5.67, 0.01, 7.82], [-4.36, -0.8, 8.79], [-4.18, 4.17, 8.81], [-5.72, 1.56, 8.8], [-9.94, -0.8, 8.65], [-7.15, -0.84, 8.63], [-8.52, -3.27, 8.65], [-5.7, 3.29, 9.62], [-8.54, -1.64, 9.72], [-6.96, 0.76, 9.9], [-7.3, -4.22, 9.88], [-5.67, -1.47, 9.9], [-1.29, 0.72, 9.9], [-4.4, 0.75, 9.87], [-2.88, 3.46, 9.9], [-5.74, -3.32, 10.5], [-2.81, 1.67, 10.54], [-8.53, -4.92, 11.08], [-5.72, -0.01, 11.1], [-2.85, -1.64, 11.63], [-8.55, -1.65, 11.62], [-4.44, -0.73, 12.33], [-1.26, -0.73, 12.33], [-5.7, 1.46, 12.33], [-10.14, -0.73, 12.33], [-6.96, -0.73, 12.33], [-8.55, -3.48, 12.33], [-5.7, -3.29, 12.46], [-2.85, 1.65, 12.46], [-1.42, 0.82, 13.43], [-7.12, -4.11, 13.43], [-2.85, 3.29, 13.43], [-7.12, 0.82, 13.43], [-4.28, 0.82, 13.43], [-5.7, -1.65, 13.43], [-0.0, 0.0, 14.39], [-5.7, -0.0, 14.39], [-4.11, 2.37, 14.52], [-4.44, -2.56, 14.52], [-2.85, 0.19, 14.52], [-6.96, -2.56, 14.52], [-1.59, 2.37, 14.52], [-8.55, 0.19, 14.52], [-2.85, -1.65, 15.17], [-8.55, -1.65, 15.17], [-5.7, -3.29, 15.75], [-2.85, 1.65, 15.75], [-0.0, 0.0, 16.33], [-5.7, -0.0, 16.33], [-1.59, 0.92, 16.98], [-6.96, -4.02, 16.98], [-2.85, 3.1, 16.98], [-7.29, 0.92, 16.98], [-4.11, 0.92, 16.98], [-5.7, -1.83, 16.98], [-2.85, -1.65, 17.11], [-8.55, -1.65, 17.11], [-7.12, -2.47, 18.08], [-4.28, -2.47, 18.08], [-8.55, -0.0, 18.08], [-4.28, 2.47, 18.08], [-1.42, 2.47, 18.08], [-2.85, 0.0, 18.08], [-5.7, -3.29, 19.04], [-2.85, 1.65, 19.04], [-9.81, -0.92, 19.18], [-1.59, -0.92, 19.18], [-8.55, -3.1, 19.18], [-4.11, -0.92, 19.18], [-7.29, -0.92, 19.18], [-5.7, 1.83, 19.18], [-8.55, -4.93, 19.9], [-5.7, -0.0, 19.82], [-2.83, -1.63, 20.37], [-8.58, -1.66, 20.44], [-8.7, 1.56, 20.95], [-2.83, 1.66, 21.03], [-7.29, -2.36, 21.63], [-7.06, 2.5, 21.5], [-8.53, -0.19, 21.64], [-4.49, 2.51, 21.61], [-9.82, -2.36, 21.65], [-2.93, -0.21, 21.62], [-0.03, -0.02, 21.81], [-5.63, 0.04, 21.85], [-4.28, -1.0, 22.6], [-1.46, -0.83, 22.87], [-5.85, 1.72, 22.58], [-10.04, -0.85, 22.89], [-7.21, -0.89, 22.73], [-8.61, -3.33, 22.89], [-5.8, 3.21, 23.63], [-8.53, -1.64, 23.78], [-6.89, 0.77, 23.83], [-10.1, 0.75, 23.79], [-5.68, -1.46, 23.8], [-1.44, 0.76, 23.72], [-4.3, 0.49, 25.22], [-2.94, 3.38, 23.78], [-8.61, 1.58, 24.42], [-2.82, 1.69, 24.45], [-5.88, -0.16, 24.98], [-5.87, 2.54, 39.4], [-4.63, -0.04, 39.4], [-4.24, 1.64, 38.68], [-4.66, -1.9, 38.68], [-7.83, 1.07, 38.24], [-6.64, -1.53, 38.24], [-4.08, -1.08, 37.07], [-5.23, 1.54, 37.07], [-7.71, -1.72, 36.53], [-7.14, 1.9, 36.53], [-6.08, -2.74, 35.81], [-7.08, -0.02, 35.8], [-4.32, 0.18, 34.74], [-6.21, 2.38, 34.74], [-2.66, -0.84, 33.98], [-6.15, 0.44, 33.98], [-6.3, -1.5, 33.44], [-8.05, 0.79, 33.44], [-5.51, 1.34, 32.34], [-3.77, -0.96, 32.34], [-9.14, 0.68, 31.8], [-5.66, -0.59, 31.8], [-7.49, -0.35, 31.02], [-5.6, -2.54, 31.05], [-5.7, 2.6, 29.98], [-4.74, -0.12, 29.98], [-4.04, 1.58, 29.24], [-4.68, -2.05, 29.3], [-7.7, 0.92, 28.7], [-6.59, -1.75, 28.68], [-4.01, -1.19, 27.61], [-5.15, 1.49, 27.59], [-7.65, -1.87, 27.11], [-7.05, 1.84, 27.18], [-5.88, -2.71, 26.31], [-6.97, -0.12, 26.36], [-10.14, 0.07, 39.4], [-8.9, -2.5, 39.4], [-8.51, -0.83, 38.68], [-0.38, 0.57, 38.68], [-3.56, 3.54, 38.24], [-2.37, 0.94, 38.24], [-8.35, -3.55, 37.07], [-9.51, -0.93, 37.07], [-3.44, 0.74, 36.53], [-2.86, 4.37, 36.53], [-1.81, -0.27, 35.81], [-2.8, 2.45, 35.8], [-8.59, -2.28, 34.74], [-10.49, -0.09, 34.74], [-6.94, -3.31, 33.98], [-1.88, 2.91, 33.98], [-2.02, 0.97, 33.44], [-3.77, 3.26, 33.44], [-9.78, -1.13, 32.34], [-8.04, -3.42, 32.34], [-4.87, 3.15, 31.8], [-1.38, 1.88, 31.8], [-3.2, 2.13, 31.04], [-1.31, -0.07, 31.03], [-10.0, 0.14, 29.96], [-9.02, -2.61, 29.96], [-8.37, -0.9, 29.22], [-0.42, 0.4, 29.22], [-3.4, 3.41, 28.68], [-2.29, 0.75, 28.73], [-8.29, -3.68, 27.53], [-9.4, -1.01, 27.47], [-3.37, 0.63, 27.03], [-2.88, 4.22, 27.0], [-1.71, -0.28, 26.45], [-2.78, 2.35, 26.45]], "relaxed_positions_A": [[-5.71, 3.28, 6.68], [-5.8, -3.35, 7.27], [-2.77, 1.69, 7.33], [-7.23, -2.38, 7.72], [-7.0, 2.54, 7.55], [-8.53, -0.13, 7.73], [-4.43, 2.52, 7.54], [-9.84, -2.39, 7.75], [-2.88, -0.16, 7.53], [-2.88, 4.92, 7.81], [-5.67, 0.01, 7.82], [-4.36, -0.8, 8.79], [-4.18, 4.17, 8.81], [-5.72, 1.56, 8.8], [-9.94, -0.8, 8.65], [-7.15, -0.84, 8.63], [-8.52, -3.27, 8.65], [-5.7, 3.29, 9.62], [-8.54, -1.64, 9.72], [-6.96, 0.76, 9.9], [-7.3, -4.22, 9.88], [-5.67, -1.47, 9.9], [-1.29, 0.72, 9.9], [-4.4, 0.75, 9.87], [-2.88, 3.46, 9.9], [-5.74, -3.32, 10.5], [-2.81, 1.67, 10.54], [-8.53, -4.92, 11.08], [-5.72, -0.01, 11.1], [-2.85, -1.64, 11.63], [-8.55, -1.65, 11.62], [-4.44, -0.73, 12.33], [-1.26, -0.73, 12.33], [-5.7, 1.46, 12.33], [-10.14, -0.73, 12.33], [-6.96, -0.73, 12.33], [-8.55, -3.48, 12.33], [-5.7, -3.29, 12.46], [-2.85, 1.65, 12.46], [-1.42, 0.82, 13.43], [-7.12, -4.11, 13.43], [-2.85, 3.29, 13.43], [-7.12, 0.82, 13.43], [-4.28, 0.82, 13.43], [-5.7, -1.65, 13.43], [0.0, 0.0, 14.39], [-5.7, 0.0, 14.39], [-4.11, 2.37, 14.52], [-4.44, -2.56, 14.52], [-2.85, 0.19, 14.52], [-6.96, -2.56, 14.52], [-1.59, 2.37, 14.52], [-8.55, 0.19, 14.52], [-2.85, -1.65, 15.17], [-8.55, -1.65, 15.17], [-5.7, -3.29, 15.75], [-2.85, 1.65, 15.75], [0.0, 0.0, 16.33], [-5.7, 0.0, 16.33], [-1.59, 0.92, 16.98], [-6.96, -4.02, 16.98], [-2.85, 3.1, 16.98], [-7.29, 0.92, 16.98], [-4.11, 0.92, 16.98], [-5.7, -1.83, 16.98], [-2.85, -1.65, 17.11], [-8.55, -1.65, 17.11], [-7.12, -2.47, 18.08], [-4.28, -2.47, 18.08], [-8.55, 0.0, 18.08], [-4.28, 2.47, 18.08], [-1.42, 2.47, 18.08], [-2.85, 0.0, 18.08], [-5.7, -3.29, 19.04], [-2.85, 1.65, 19.04], [-9.81, -0.92, 19.18], [-1.59, -0.92, 19.18], [-8.55, -3.1, 19.18], [-4.11, -0.92, 19.18], [-7.29, -0.92, 19.18], [-5.7, 1.83, 19.18], [-8.55, -4.93, 19.89], [-5.7, -0.0, 19.81], [-2.82, -1.63, 20.36], [-8.59, -1.66, 20.43], [-8.69, 1.56, 20.94], [-2.82, 1.66, 21.01], [-7.3, -2.37, 21.64], [-7.06, 2.5, 21.51], [-8.54, -0.19, 21.66], [-4.48, 2.52, 21.63], [-9.82, -2.36, 21.67], [-2.92, -0.21, 21.62], [-0.03, -0.02, 21.81], [-5.63, 0.03, 21.86], [-4.28, -0.99, 22.6], [-1.46, -0.82, 22.86], [-5.84, 1.72, 22.58], [-10.04, -0.85, 22.89], [-7.21, -0.88, 22.72], [-8.61, -3.33, 22.88], [-5.8, 3.21, 23.64], [-8.52, -1.64, 23.8], [-6.89, 0.78, 23.83], [-10.12, 0.74, 23.82], [-5.68, -1.46, 23.8], [-1.43, 0.76, 23.74], [-4.3, 0.52, 25.2], [-2.94, 3.41, 23.82], [-8.61, 1.58, 24.37], [-2.85, 1.69, 24.39], [-5.88, -0.15, 24.96], [-5.86, 2.53, 39.33], [-4.62, -0.04, 39.33], [-4.23, 1.63, 38.61], [-4.65, -1.91, 38.61], [-7.83, 1.06, 38.17], [-6.64, -1.54, 38.17], [-4.07, -1.09, 37.0], [-5.23, 1.53, 37.0], [-7.71, -1.73, 36.46], [-7.13, 1.89, 36.46], [-6.08, -2.74, 35.74], [-7.07, -0.03, 35.73], [-4.31, 0.18, 34.67], [-6.2, 2.37, 34.67], [-2.66, -0.85, 33.91], [-6.15, 0.43, 33.91], [-6.29, -1.5, 33.37], [-8.04, 0.79, 33.37], [-5.5, 1.33, 32.27], [-3.76, -0.96, 32.27], [-9.14, 0.68, 31.73], [-5.65, -0.6, 31.73], [-7.49, -0.37, 30.98], [-5.58, -2.55, 31.0], [-5.7, 2.61, 29.92], [-4.76, -0.13, 29.92], [-4.04, 1.57, 29.2], [-4.69, -2.06, 29.22], [-7.68, 0.92, 28.67], [-6.6, -1.77, 28.65], [-4.04, -1.18, 27.56], [-5.15, 1.49, 27.55], [-7.66, -1.88, 27.05], [-7.05, 1.83, 27.13], [-5.89, -2.75, 26.3], [-6.95, -0.15, 26.36], [-10.14, 0.06, 39.33], [-8.9, -2.51, 39.33], [-8.51, -0.84, 38.61], [-0.38, 0.56, 38.61], [-3.55, 3.53, 38.17], [-2.36, 0.93, 38.17], [-8.35, -3.56, 37.0], [-9.5, -0.94, 37.0], [-3.43, 0.74, 36.46], [-2.86, 4.36, 36.46], [-1.8, -0.28, 35.74], [-2.8, 2.44, 35.73], [-8.59, -2.29, 34.67], [-10.48, -0.1, 34.67], [-6.93, -3.31, 33.91], [-1.87, 2.9, 33.91], [-2.02, 0.96, 33.37], [-3.77, 3.25, 33.37], [-9.78, -1.14, 32.27], [-8.04, -3.43, 32.27], [-4.86, 3.14, 31.73], [-1.38, 1.87, 31.73], [-3.2, 2.11, 31.0], [-1.29, -0.09, 30.99], [-9.98, 0.15, 29.9], [-9.03, -2.61, 29.89], [-8.37, -0.92, 29.16], [-0.42, 0.39, 29.16], [-3.4, 3.4, 28.64], [-2.3, 0.74, 28.69], [-8.32, -3.68, 27.45], [-9.41, -1.01, 27.45], [-3.39, 0.66, 27.01], [-2.9, 4.22, 26.95], [-1.72, -0.35, 26.41], [-2.74, 2.32, 26.43]], "largest_force_eV_per_A": 0.074}, "notes_on_the_results": {"warnings": ["The slab of ZnAl₂O₄ carries a field, by which its levels are put 0.38 eV lower at the interface than in its middle. The values are less sure for that.", "Alone, the slab of ZnAl₂O₄ has states deep in its gap, as a face that isn't fully reconstructed does. Its bare levels, the dipole and the work may therefore be far from a real surface's, and so may the line-up where the crystals hardly bond.", "The joined cell has rearranged, moving an atom of O in ZnAl₂O₄ by 1.4 Å, and another search could end elsewhere.", "The crystals have begun to react or mix, and the values include that. These atoms have lost at least half of their shortest bonds to their own crystal, and are bonded to the other: 1 O of ZnAl₂O₄ (from Al to Mo).", "Alone, the slab of ZnAl₂O₄ has rearranged, moving an atom of O by 3.0 Å. Its bare levels are that slab's, and the work is measured against it.", "The method joins the film to the table's slab again only where under 0.5 J/m² of work is left, so this joined cell is the search's own, and may not be the lowest. A lower one would have a higher work, and could have another line-up and dipole.", "The comparison with measurements had each search's own bare slabs and joined cell, so it doesn't test a work that is found this way."]}, "run_times": ["structure search with the learned potential PET-MAD and D3 (184 atoms): 490 s on 16 vCPUs (AMD EPYC).", "r²SCAN+rVV10 potentials and edges of a bulk crystal in our DFT code (14 atoms): 7 s on 16 vCPUs (AMD EPYC).", "HSE06 band edges of a bulk crystal in our DFT code (14 atoms): 9 s on 16 vCPUs (AMD EPYC).", "r²SCAN+rVV10 relaxation of a slab in our DFT code, 3 runs (72 to 184 atoms): 98 to 932 s each on 16 vCPUs (AMD EPYC, Intel Xeon).", "r²SCAN+rVV10 single point of a slab in our DFT code, 3 runs (72 to 184 atoms): 105 to 742 s each on 16 vCPUs (Intel Xeon).", "r²SCAN+rVV10 single point of the table's slab in our DFT code (112 atoms): 121 s on 16 vCPUs (AMD EPYC).", "HSE06 band edges of ZnAl₂O₄, at listed points and over the zone, in our DFT code (14 atoms): 14 s on 16 vCPUs (Intel Xeon)."]}